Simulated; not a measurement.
{"formula": "Ta4Pd3S16", "space_group": "C2/m", "property": "orbital make-up of the electronic states", "method": {"name": "r²SCAN+rVV10, with Löwdin's projections of the states", "program": "our DFT code", "known_error": "In our tests on 61 crystals, our DFT code and VASP agreed within 0.05 eV on a centre and 1 point on a share nine times in ten, but another choice of orbitals often changes a share by 10 to 60% of itself, and typically moves a centre by 0.1 eV, or by 0.3 for an early metal's d and 0.7 for a metal's p."}, "notes": ["Our DFT code projects the states on free atoms' orbitals, made orthogonal by Löwdin's method, and our own script averages over energy, so counts and shares are approximate.", "A shell's centre is the mean energy of the middle 80% of its filled states, over all its element's atoms, and its marks are the means around their 10% and 90% points. Its count includes its share of the bonds, so a formally empty shell has one too.", "Energies are from the Fermi level, and states are counted down to −12 eV, or −17 for Ta 5d and S 3p. A shell may have gaps between its marks, so its centre is a mean and needn't be a level. Weight in a distant band can pull a mark far out, and the centre too.", "Densities of states are of both spins, and are converged to about 5%, except beside narrow peaks and in dips. Those at the Fermi level are averaged over about 0.1 eV, so beside a steep edge they take in its tail.", "The rest of the states lies in shells that aren't named, such as most elements' outer s, or in no orbital, as between the atoms. Most metals' empty p shells aren't projected on, so their neighbours' counts and shares take in part of that weight.", "These states are calculated without spin–orbit coupling, which would split Ta 5d."], "caution": "The crystal's structure or ground state is in some doubt; see the notes after the results.", "values": {"filled_shells": {"Pd 4d": {"electrons_per_atom": 8.6, "centre_eV": -4.43, "lower_mark_eV": -6.2, "upper_mark_eV": -2.2}, "Ta 5d": {"electrons_per_atom": 3.6, "centre_eV": null, "lower_mark_eV": null, "upper_mark_eV": -1.8}, "S 3p": {"electrons_per_atom": 4.4, "centre_eV": -3.64, "lower_mark_eV": -6.2, "upper_mark_eV": -1.4}}, "states_at_the_fermi_level_per_eV_per_atom": 0.11, "mean_states_per_eV_per_atom_in_ranges_from_the_fermi_level": {"−1.5 to 0 eV": 0.3, "−0.3 to 0 eV": 0.095, "0 to 0.3 eV": 0.28, "0 to 1.5 eV": 0.4}, "shares_at_the_fermi_level_percent": {"S 3p": 51, "Ta 5d": 34, "Pd 4d": 8, "the rest": 7}, "states_at_the_fermi_level_per_eV_per_atom_of_its_element": {"Pd 4d": 0.067, "Ta 5d": 0.22, "S 3p": 0.084}}, "structure": {"cell": {"a": 19.388, "b": 3.41, "c": 15.664, "beta": 120.19}, "sites": [["Pd", "2a", 0, 0, 0], ["Pd", "4i", 0.1638, 0, 0.7064], ["Ta", "4i", 0.2814, 0, 0.4139], ["Ta", "4i", 0.4193, 0, 0.1466], ["S", "4i", 0.0149, 0, 0.2628], ["S", "4i", 0.1176, 0, 0.9877], ["S", "4i", 0.1137, 0, 0.5292], ["S", "4i", 0.1838, 0, 0.8699], ["S", "4i", 0.2299, 0, 0.2453], ["S", "4i", 0.3146, 0, 0.5995], ["S", "4i", 0.4302, 0, 0.3144], ["S", "4i", 0.4584, 0, 0.8778]], "relaxed_in": "r²SCAN+rVV10", "starting_structure": "a guess, made by putting other elements into another crystal's structure, and relaxing or resizing it with learned potentials"}, "ground_state": {"method": "r²SCAN+rVV10", "program": "our DFT code", "energy_above_hull_meV_per_atom": 60, "magnetic_order": "none"}, "notes_on_the_results": {"notes": ["Part of Ta 5d lies far down, among the s bands, which pull its lower mark down to −11.4 eV, and can pull its centre too, which comes out at −4.57 eV, so neither is given as a value.", "Within 1.5 eV of the Fermi level the density of states, per eV and atom and averaged over about 0.1 eV, is highest (0.62) at −1.35 eV. Within 1.5 eV of the Fermi level it is lowest (0.090) at −0.50 eV.", "The remaining notes are on the crystal's structure and ground state.", "The ground state's bands, in r²SCAN+rVV10, touch or overlap only slightly, and that functional can close a real gap."]}, "run_times": {"this_property": ["Our DFT code, r²SCAN+rVV10 single point with density of states (23 atoms, 11×11×11 k-mesh, 20×20×20 k-mesh for the density of states): 13 min on 16 vCPUs (AMD EPYC)."]}}